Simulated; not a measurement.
{"formula": "LaPt2In7", "space_group": "I4/mmm", "property": "plasma frequency and Fermi velocity", "method": {"name": "r²SCAN", "program": "The DFT code and BoltzTraP2 26.3.1", "known_error": "In our tests on 28 metals, its plasma frequencies missed the measured ones by 13% in the median and were mostly too high, most of all in the magnets Fe and FeSn, at 1.7 and 2.6 times the measured."}, "notes": ["BoltzTraP2 interpolated the bands from 572 irreducible k-points. The sums over the Fermi surface are at 300 K, without spin–orbit coupling. The plasma frequency is Drude's, unscreened. All electrons are taken to have one mean free path λ, which isn't calculated. Correlations that make electrons heavier are left out."], "values": {"plasma_frequency_eV": 5.07, "rms_fermi_velocity_1e5_m_per_s": 8.75, "resistivity_times_mean_free_path_1e-16_ohm_m2": 17.7, "lowest_plasma_frequency_eV": 3.91, "highest_plasma_frequency_eV": 5.56, "resistivity_times_mean_free_path_along_best_axis_1e-16_ohm_m2": 15.0, "resistivity_times_mean_free_path_along_worst_axis_1e-16_ohm_m2": 27.2}, "structure": {"cell": {"a": 4.661, "c": 21.851}, "sites": [["La", "2a", 0, 0, 0], ["Pt", "4e", 0, 0, 0.175], ["In", "2b", 0, 0, 0.5], ["In", "4d", 0, 0.5, 0.25], ["In", "8g", 0, 0.5, 0.1089]], "relaxed_in": "r²SCAN", "starting_structure": "a guess, made by putting other elements into another crystal's structure, and relaxing or resizing it with learned potentials"}, "ground_state": {"method": "r²SCAN", "program": "dft", "energy_above_hull_meV_per_atom": 0, "magnetic_order": "none"}, "notes_on_the_results": {"notes": ["The plasma frequency is 5.56 eV in the ab plane and 3.91 along c, with a root mean square of 5.07. On their own k-mesh, these sums have 0.31 states per eV and atom at the Fermi level.", "The resistivity times λ is 15.0 × 10⁻¹⁶ Ω m² in the ab plane and 27.2 along c, with a harmonic mean of 17.7."]}, "run_times": {"this_property": ["r²SCAN single point with band energies (10 atoms, 243 k-points, bands at 46 k-points): 21 s on 4 vCPUs (AMD EPYC).", "r²SCAN single point with band energies, 6 runs (10 atoms, 243 k-points): from 11 s (bands at 108 k-points) to 23 s (bands at 572 k-points) on 16 vCPUs (AMD EPYC), summing to 1.8 min.", "BoltzTraP2, band interpolation and Boltzmann transport, 4 runs (10 atoms, 7 bands): from 9 s (46 irreducible k-points) to 14 s (572 irreducible k-points) on 4 vCPUs (AMD EPYC), summing to 44 s.", "Together these used 33 vCPU-minutes."]}}